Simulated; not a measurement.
{"title": "Diffusion of In through ordered TiTaN₂, as an interstitial", "series": ["Guests in ordered TiTaN₂, between the sites", "In in conducting nitrides, between the sites"], "method": "Plane-wave PAW DFT in our DFT code, in a neutral periodic cell of the ideal crystal, of fixed size, at 0 K, with no zero-point energy or spin–orbit coupling. The learned potential PET-OMat-S 1.0 proposed starting structures, and gives none of the values. r²SCAN relaxed them with quicker settings: a 2×2×2 k-mesh, a smearing of 0.2 eV, coarser grids, larger cores for a host's late metals, and plane waves that fade out around 390 eV. r²SCAN's energies are single points at those structures, on a 6×6×6 mesh (interpolated from a coarser one) with that cutoff at 510 eV and a search for lower electronic and magnetic states, and are extrapolated from a smearing of 0.1 eV to none. PBEsol, RPBE and optB86b-vdW gave single points on the coarse mesh, with spin only where r²SCAN has moments and with those structures stretched to each one's own lattice, and take r²SCAN's correction for the mesh. Tantalum has 13 valence electrons.", "search": "The potential found 25 forms and tried 121 paths between them. r²SCAN then made 35 relaxations, screened the saddles that could matter by single points, and made 26 climbing-image elastic bands, from bent starts. No saddle's vibrations were calculated. The search lets the guest push out a host atom that stays near, but adds no other defect to the ideal crystal. This is diffusion through the perfect lattice, while in a real film grain boundaries are often much faster.", "definitions": "The migration barrier is the highest saddle of the lowest path found on which the guest can travel without end, over the defect's lowest form. The highest saddle over the guest's own element is the solution energy plus the barrier. The guest comes from body-centred tetragonal In. A relaxation volume is by how much the defect would swell the crystal at a fixed shape (which the bulk modulus also assumes), and directions are on the conventional cell's three axes.", "known_errors": "Interstitials' barriers in compounds haven't been checked against measurements. In tests, a final mesh 1.6 times as dense moved 9 barriers by 0.01 eV on average (0.4% of their size, and 0.03 eV at most), and 21 vacancies' formation energies by 0.03 eV on average (1.4% of their size, and 0.13 eV at most). Cells of twice the size moved 14 barriers by 0.09 eV on average (3.0% of their size, and 0.39 eV at most), and 12 vacancies' formation energies by 0.07 eV on average (2.3% of their size, and 0.29 eV at most). VASP in our DFT code's place moved 7 barriers by 0.01 eV on average (0.3% of their size, and 0.02 eV at most), and 4 vacancies' formation energies by 0.01 eV on average (0.3% of their size, and 0.02 eV at most). The search can miss a lower path or form. Of 53 routes that a test searched again, twice as hard and with other potentials, 4 ended with a saddle or a resting form over 0.1 eV lower, and 2 with one that much higher, by up to 23% of the barrier. ", "host": {"name": "ordered TiTaN₂", "structure": "rock salt with its two metals in the γ-LiFeO₂ order, as a model of the random alloy", "space_group": "I4_1/amd (141)", "r²SCAN lattice constants, Å": [4.319, 4.319, 8.647], "r²SCAN bulk modulus, GPa": 322, "supercell": "128 sites, at least 12.22 Å from their images", "formation energy, eV per atom": {"r²SCAN": -1.5, "PBEsol": -1.53, "RPBE": -1.12, "optB86b-vdW": -1.53}, "r²SCAN mean Bader charges, e": {"Ti": 1.74, "Ta": 2.06, "N": -1.9}}, "values": {"migration barrier, eV": {"r²SCAN": 1.98, "PBEsol": 1.76, "RPBE": 1.73, "optB86b-vdW": 1.78}, "solution energy, eV": {"r²SCAN": 12.15, "PBEsol": 13.01, "RPBE": 12.2, "optB86b-vdW": 12.63}, "highest saddle over the guest's own element, eV": {"r²SCAN": 14.13, "PBEsol": 14.77, "RPBE": 13.93, "optB86b-vdW": 14.41}, "directions": "That barrier is for travel along [1 0 0] or any equivalent.", "migration barrier in all three dimensions, eV": {"r²SCAN": 2.33, "PBEsol": 2.42, "RPBE": 2.11, "optB86b-vdW": 2.3}, "with the guest never resting on a host atom's site": {"lowest such form over the lowest of all, eV": {"r²SCAN": 0.63, "PBEsol": 0.28, "RPBE": 0.32, "optB86b-vdW": 0.33}, "migration barrier from that form, eV": {"r²SCAN": 1.87, "PBEsol": 1.82, "RPBE": 1.84, "optB86b-vdW": 1.84}}, "agreement": "r²SCAN, PBEsol, RPBE and optB86b-vdW put the migration barrier from 1.73 to 1.98 eV, a spread of 13% of r²SCAN's value."}, "rates": {"about": "Each is log₁₀ of a rate in s⁻¹, as ν exp(−E/kT) with that functional's energy. ν is 2.8 THz, the frequency in a sine-shaped well of the limiting hop's r²SCAN height, length and mass. That leaves out the entropy and the number of equivalent hops, which can add two or more decades, and an error of 0.1 eV is 0.75 decades at 400 °C.", "one interstitial's passages over the highest saddle": {"100 °C": {"r²SCAN": -14.3, "PBEsol": -11.3, "RPBE": -11.0, "optB86b-vdW": -11.7}, "400 °C": {"r²SCAN": -2.4, "PBEsol": -0.7, "RPBE": -0.5, "optB86b-vdW": -0.9}, "800 °C": {"r²SCAN": 3.1, "PBEsol": 4.2, "RPBE": 4.3, "optB86b-vdW": 4.1}}}, "the lowest form, in r²SCAN": {"form": "The guest is on a site of Ti, 0.12 Å from its centre. Empty or shared site: Ti (2.9 Å from the guest). An atom of Ti (3.1 Å from the guest) lies off the sites, 1.94 Å from an atom of N. An atom of Ti (3.2 Å from the guest) lies off the sites, 1.94 Å from an atom of N.", "guest's nearest atoms' distances, Å": {"N": [2.2, 2.22, 2.24, 2.24, 2.26, 2.27]}, "guest's Bader charge, e": 1.66, "guest's Bader volume, Å³": 10.8, "guest's moment, μB": 0.0, "relaxation volume, Å³": 29.0, "atoms around the guest (x y z from it, Å)": "N 2.20 0.09 0.09; N -2.21 0.08 0.09; N 0.06 -2.21 0.38; N -0.07 0.36 -2.21; N -0.02 2.26 0.09; N 0.00 0.11 2.26; Ta -2.10 -2.18 -0.09; Ta 2.16 -0.04 -2.18; Ti 0.56 -2.72 -1.43; Ti 0.11 2.34 -2.07; Ti -0.64 -1.47 -2.72; Ti -2.21 0.08 2.28; Ta 2.40 -2.08 0.30; Ta -0.13 -2.07 2.42; Ta -2.40 0.30 -2.07; Ta 2.21 2.31 0.04; Ta -2.24 2.29 0.09; Ti 2.25 0.02 2.30; Ta 0.01 2.32 2.28"}, "the highest saddle, in r²SCAN": {"on a hop in which": "the guest moves 1.55 Å, an atom of Ti moves 1.21 Å and an atom of Ti moves 1.21 Å", "guest's nearest atoms' distances, Å": {"N": [2.04, 2.05, 2.18, 2.35], "Ti": [2.32, 2.4]}, "guest's Bader charge, e": 0.86, "guest's Bader volume, Å³": 12.0, "guest's moment, μB": 0.0, "relaxation volume, Å³": 31.5, "atoms around the guest (x y z from it, Å)": "N 0.29 1.26 -1.58; N 0.30 -1.66 1.18; N -1.74 0.92 0.95; Ti 0.81 1.51 1.56; N -1.66 -1.18 -1.18; Ti 0.52 -1.69 -1.62; Ta -1.98 1.11 -1.42; Ta -1.97 -1.44 1.12; Ta 2.50 0.88 -1.07; Ta 2.51 -1.10 0.90; N 2.69 1.08 1.15; N 2.52 -1.31 -1.32; Ti 0.49 3.21 -1.17; N 0.37 3.30 0.97; N 0.39 0.94 3.33"}, "path": {"about": "Energies here are r²SCAN's with the quicker settings, over form A, which is the lowest with the final ones. These hops can be repeated without end, and each round advances the guest by 2.16 Å along [1 0 0] on average.", "forms": {"A": {"energy, eV": 0.0, "form": "The guest is on a site of Ti, 0.12 Å from its centre. Empty or shared site: Ti (2.9 Å from the guest). An atom of Ti (3.1 Å from the guest) lies off the sites, 1.94 Å from an atom of N. An atom of Ti (3.2 Å from the guest) lies off the sites, 1.94 Å from an atom of N."}, "B": {"energy, eV": 0.18, "form": "The guest is on a site of Ti, 0.27 Å from its centre. Empty or shared site: Ti (3.3 Å from the guest). An atom of Ti (2.5 Å from the guest) lies off the sites, 1.97 Å from an atom of N. An atom of Ti (4.3 Å from the guest) lies off the sites, 1.95 Å from an atom of N."}, "C": {"energy, eV": 0.94, "form": "The guest lies off the sites, 0.86 Å from the nearest. Empty or shared site: Ti (0.9 Å from the guest). An atom of Ti (2.3 Å from the guest) lies off the sites, 1.95 Å from an atom of N."}, "D": {"energy, eV": 1.26, "form": "The guest lies off the sites, 0.84 Å from the nearest. Empty or shared site: Ti (0.8 Å from the guest). An atom of Ti (2.3 Å from the guest) lies off the sites, 1.91 Å from an atom of N."}}, "hops": [{"from": "A", "to": "B", "in which": "an atom of Ti moves 1.26 Å and an atom of Ti moves 1.21 Å", "top, eV": 0.71}, {"from": "B", "to": "C", "in which": "an atom of Ti moves 0.99 Å", "top, eV": 1.3}, {"from": "D", "to": "D", "in which": "the guest moves 1.55 Å, an atom of Ti moves 1.21 Å and an atom of Ti moves 1.21 Å", "top, eV": 1.91}, {"from": "C", "to": "B", "in which": "an atom of Ti moves 0.99 Å", "top, eV": 1.3}, {"from": "B", "to": "A", "in which": "an atom of Ti moves 1.26 Å and an atom of Ti moves 1.21 Å", "top, eV": 0.71}, {"from": "A", "to": "A", "in which": "an atom of Ti moves 1.28 Å and an atom of Ti moves 1.12 Å", "top, eV": 0.56}]}, "run_times": ["r²SCAN relaxation of the perfect supercell, in our DFT code (128 atoms): 82 s on 16 vCPUs (AMD EPYC).", "r²SCAN single points at the full cutoff, on the fine mesh with a search for lower electronic states, and on the coarse mesh, in our DFT code (128 atoms): 733 s on 32 vCPUs (AMD EPYC).", "single points in PBEsol, RPBE, optB86b-vdW, in our DFT code (128 atoms): 118 s on 8 vCPUs (AMD EPYC).", "relaxations of a reference crystal or molecule in each functional, in our DFT code, 10 runs (1 to 8 atoms): 5 to 110 s each on 8 vCPUs (AMD EPYC).", "a search for forms and paths with the learned potential PET-OMat-S 1.0, which only proposes structures, 2 runs (129 atoms): 1,891 to 1,897 s each on 8 vCPUs (AMD EPYC, Intel Xeon).", "a stretch of the search for the lowest path, which is many r²SCAN relaxations and elastic bands, in our DFT code (129 atoms): 1,127 s on one H100.", "r²SCAN single points at the full cutoff, on the fine mesh with a search for lower electronic states, and on the coarse mesh, in our DFT code, 6 runs (129 atoms): 44 to 51 s each on one H100.", "single points in PBEsol, RPBE, optB86b-vdW, in our DFT code (129 atoms): 45 s on one H100."]}